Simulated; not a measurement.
{"film": "amorphous In₂O₃", "defect": "an oxygen vacancy", "series": "Oxygen vacancies in amorphous In₂O₃, from site to site", "method": "Plane-wave PAW DFT in our DFT code, at the one k-point (¼, ¼, ¼) and at the film's own fixed lattice. r²SCAN found the structures, with the middle of a smooth cutoff at 330 eV in the searches and then at 540 eV. HSE06, DD-PBE0 and HISS are single points at those structures, at 510 eV. DD-PBE0 has 1/ε∞ = 0.243 of exact exchange, by the film's calculated ε∞, and HISS is a double range-separated hybrid. An even number of electrons was relaxed without spin, and then tested for a lower magnetic state in r²SCAN, but in the hybrids only at saddles with a narrow gap. \"HSE06, relaxed\" is no single point, but has each structure converged again in HSE06. At each charge DFT relaxed starting structures about the site, and for a full shell that stayed there a learned potential proposed more. The lowest form at the site was taken, which needn't be the lowest in the cell. Where hops were searched, it then settled, step by step, into any lower minimum that it reaches with its electrons kept, either over less than 0.2 eV or, if that minimum is no hop away, by a way no higher than its lowest hop. Values are for the settled form unless they say otherwise. A vacancy lies at that O site of the perfect film which is left over when all O are matched to those by the least movement, so it can move while trapped electrons stay on some of the same metals. An ionised one often settles at another site, and its main level then includes that move. Annealing, which wasn't done, would let an ionised one find lower sites and the glass close up further about it, and so raise its levels. A hop moves an O or H by over 1.5 Å to another site, or changes what an H is bonded to. It keeps any trapped electrons at every minimum and saddle on its way, and in r²SCAN has a barrier back of at least 0.15 eV. Its barrier is r²SCAN's highest saddle over the start, with no zero-point energy or correction for images. Where it has several, those within 0.1 eV of that one were tested too, and some lower ones, as where its prefactor is large. Its rate adds the waiting time over any of them that lengthens the wait by a quarter or more in some method. An untested one may still be the slowest. A rate is along that one way, and counts no time in any minimum but the start. A hop's end may fall further. A single hop may be undone, so these aren't the activation energies of diffusion. Climbing-image nudged elastic bands (NEBs) ran towards the likeliest neighbouring minima. A saddle was sought at each hump, and any that converged was relaxed down both sides, until saddles, or NEBs with no hump, joined the two ends, or a few rounds had run. The lowest hops found are given, with each sort of end in turn. Rates are from harmonic transition-state theory with quantum modes and no thermal expansion, times Skodje and Truhlar's tunnelling factor for a parabolic barrier. A prefactor is one saddle's rate divided by exp(−barrier/kT), so it includes the zero-point energy, which the barrier leaves out. Every method's rate has r²SCAN's prefactor, in which any other mode within 15 cm⁻¹ of zero counts as 15. The modes are the whole cell's, at the lower cutoff. Structures and charges are r²SCAN's. In, Ga and Zn count as bonded to O within 2.65, 2.35 and 2.5 Å, and to H within 2.45, 2.2 and 2.25. A bond to O is broken or made if it passes that by 0.15 Å on both sides. Coordinates are in Å from the O, the vacant site, the H or the middle of two H.", "film's_making": "The film is modelled by 7 cubic, periodic and stoichiometric cells of 180 atoms, with no surface and no hydrogen of their own. A learned potential cooled each from a melt, at 30 K/ps from 1,900 to 700 K, at no pressure. Most compositions were cooled more slowly, but those like this one then tend to crystallise. 5 more of this film's cells were dropped for beginning to crystallise. r²SCAN relaxed the cells to zero pressure, though a cube keeps a shear stress of about 1 GPa, and aged them: it put a vacancy (neutral, and +2) or a proton at each O, or a hydride beside each metal atom, relaxed, undid that and relaxed again, and kept any form that was over 0.04 eV lower with no O–O or metal–metal bond. A wider search can still find lower ones. A sputtered or ALD film isn't made so, and its structure may differ.", "known_errors": "At 34 sites r²SCAN's search was repeated with twice the effort and another seed. Of their 50 lowest barriers, 37 stayed within 0.05 eV. The rest moved by a median of 24%, and three several-fold, mostly as the defect began in another form. At the full cutoff and with opposite finite differences, 12 hops' r²SCAN prefactors moved by 0.08 of a decade (root mean square; 20%), but the harmonic approximation itself wasn't tested. Converged again in cells eight times as large, in r²SCAN at the lower cutoff, 61 barriers moved by 0.10 eV (root mean square; 12% of their mean), and most where the defect rearranges the film widely. Nine more had saddles whose filled level lay over r²SCAN's conduction edge or within 0.3 eV of it, and at least four of those ionised. Even with their electrons kept at the defect, the nine fell by 25% on average (17% in HSE06 at those structures), and two by over 75%. At the same structures, 31 r²SCAN barriers differed in VASP by 0.05 eV (root mean square; 6%). Against the RPA at the same structures, 36 barriers of defects with H were on average 12% lower in r²SCAN, and 7 to 8% in HSE06 and DD-PBE0, while HISS's scattered by 12%. For 24 of bare vacancies, the root mean square difference was 5% in HSE06 and DD-PBE0, 10% in r²SCAN and 14% in HISS. ", "lab_check": "We found no measured barrier or rate that is known to be this defect's, so these values are unchecked. Models of films' anneals and transistors' drift that were built on like calculations have missed their tests against measurements.", "cell": {"atoms": "In72 O108", "side_Å": 13.46, "film's_density_g/cm³": 6.77}, "site": "cell 3, site 165 (In3), an O that was chosen at random, apart from its cell's others", "charges": [{"charge": "+2", "start": {"vacant_O_site_in_the_perfect_film": {"its_metals_(and_how_many_O_each_has)": "In at 2.09 Å (5 O), In at 2.12 Å (5 O), In at 2.21 Å (6 O)", "Bader_charge_e": -1.28, "electron's_potential_energy_over_the_mean_at_O_eV": 0.26}}, "search": "12 relaxations at neighbouring places, 26 NEBs and 28 saddles", "hops": [{"hop": "the vacancy moves", "saddles_on_the_way": 2, "film's_change": {"furthest_move": "O by 1.75 Å", "move_over_0.5_Å": "2 O and 1 In", "bonds_broken": "3 In–O", "bonds_made": "2 In–O"}, "saddle": {"its_unstable_mode_moves_most": "O", "moving_O's_metals": "In at 2.04 Å (5 O), In at 2.12 Å (6 O)", "atoms_within_3.5_Å_of_the_moving_O_xyz": "O 0.00 0.00 0.00; In 0.47 -1.87 0.67; In -1.21 0.95 1.45; O -0.13 -0.41 2.79; O -1.64 2.50 -0.15; O 0.60 2.09 2.11; In 2.25 2.19 0.79; O -2.72 -0.22 -2.07; O 2.44 -2.07 1.41; In -3.31 -1.07 -0.32", "imaginary_wavenumber_cm⁻¹": 81}, "end": {"metals_about_the_emptied_site": "In3"}, "end_over_the_start_eV": {"r²SCAN": 0.32, "HSE06": 0.43, "DD-PBE0": 0.43, "HISS": 0.65, "HSE06, relaxed": 0.41}, "barrier_eV": {"r²SCAN": 0.7, "HSE06": 0.79, "DD-PBE0": 0.79, "HISS": 0.99, "HSE06, relaxed": 0.77}, "barrier's_range_across_methods": {"eV": 0.29, "percent_of_their_mean": 36}, "zero-point_change_eV": -0.04, "rates": {"100 °C": {"prefactor_THz": 29.0, "log10_of_the_rate_per_second": {"r²SCAN": 4.0, "HSE06": 2.8, "DD-PBE0": 2.8, "HISS": 0.1, "HSE06, relaxed": 3.1}, "range_in_decades": 3.9}, "250 °C": {"prefactor_THz": 25.0, "log10_of_the_rate_per_second": {"r²SCAN": 6.7, "HSE06": 5.8, "DD-PBE0": 5.8, "HISS": 3.9, "HSE06, relaxed": 6.0}, "range_in_decades": 2.8}, "400 °C": {"prefactor_THz": 23.0, "log10_of_the_rate_per_second": {"r²SCAN": 8.1, "HSE06": 7.5, "DD-PBE0": 7.5, "HISS": 6.0, "HSE06, relaxed": 7.6}, "range_in_decades": 2.2}}}, {"hop": "the vacancy moves", "saddles_on_the_way": 3, "at_the_highest": "a rearrangement on the way", "film's_change": {"furthest_move": "O by 2.62 Å", "move_over_0.5_Å": "3 O and 2 In", "bonds_broken": "8 In–O", "bonds_made": "4 In–O"}, "saddle": {"its_unstable_mode_moves_most": "In", "moving_O's_metals": "In at 2.15 Å (5 O), In at 2.34 Å (6 O), In at 2.35 Å (5 O), In at 2.59 Å (6 O)", "atoms_within_3.5_Å_of_the_moving_O_xyz": "O 0.00 0.00 0.00; In -0.63 -1.81 -0.97; In 2.26 0.60 -0.08; In -0.23 0.77 2.21; In -0.02 1.21 -2.29; O 1.32 1.91 1.35; O -1.19 -0.52 -2.60; O 0.47 -2.89 0.53; O -0.92 2.89 -0.76; O 1.89 1.71 -1.87; O 2.85 -1.07 1.05", "imaginary_wavenumber_cm⁻¹": 51}, "end": {"metals_about_the_emptied_site": "In3"}, "end_over_the_start_eV": {"r²SCAN": 0.28, "HSE06": 0.38, "DD-PBE0": 0.38, "HISS": 0.57, "HSE06, relaxed": 0.34}, "barrier_eV": {"r²SCAN": 0.81, "HSE06": 0.97, "DD-PBE0": 0.96, "HISS": 1.26, "HSE06, relaxed": 0.95}, "barrier's_range_across_methods": {"eV": 0.45, "percent_of_their_mean": 45}, "zero-point_change_eV": -0.08, "other_saddles_that_slow_it": [{"over_r²SCAN's_highest_eV": {"r²SCAN": -0.02, "HSE06": -0.07, "DD-PBE0": -0.07, "HISS": -0.13}, "imaginary_wavenumber_cm⁻¹": 86, "zero-point_change_eV": -0.06, "prefactor_THz": {"100 °C": 56.0, "250 °C": 46.0, "400 °C": 42.0}}], "rates": {"100 °C": {"prefactor_THz": 160.0, "log10_of_the_rate_per_second": {"r²SCAN": 2.9, "HSE06": 1.0, "DD-PBE0": 1.1, "HISS": -2.8, "HSE06, relaxed": 1.3}, "range_in_decades": 5.6}, "250 °C": {"prefactor_THz": 130.0, "log10_of_the_rate_per_second": {"r²SCAN": 5.9, "HSE06": 4.6, "DD-PBE0": 4.6, "HISS": 1.9, "HSE06, relaxed": 4.8}, "range_in_decades": 3.9}, "400 °C": {"prefactor_THz": 110.0, "log10_of_the_rate_per_second": {"r²SCAN": 7.5, "HSE06": 6.5, "DD-PBE0": 6.6, "HISS": 4.5, "HSE06, relaxed": 6.7}, "range_in_decades": 3.0}}, "notes": ["Its rates count the other saddle given too, while the barrier and the prefactor beside them are those of r²SCAN's highest alone. A height over it is from single points at both saddles, as the search left them, with spin tested only at a narrow gap. Relaxed HSE06 takes HSE06's."]}, {"hop": "the vacancy moves", "saddles_on_the_way": 2, "film's_change": {"furthest_move": "O by 1.93 Å", "move_over_0.5_Å": "3 O", "bonds_broken": "5 In–O", "bonds_made": "4 In–O"}, "saddle": {"its_unstable_mode_moves_most": "O", "moving_O's_metals": "In at 2.05 Å (5 O), In at 2.12 Å (6 O), In at 2.41 Å (6 O)", "atoms_within_3.5_Å_of_the_moving_O_xyz": "O 0.00 0.00 0.00; In 1.99 0.49 0.01; In -1.82 -1.00 0.43; In -0.53 1.45 -1.86; O 0.85 2.37 -0.40; O -2.32 0.52 -1.17; In -0.60 1.67 1.99; O 1.53 0.83 2.14; O -0.46 -2.34 1.65; In 1.12 -1.26 2.41; O -1.47 -2.55 -0.93; O -2.12 0.16 2.34; O 3.07 -1.26 0.70", "imaginary_wavenumber_cm⁻¹": 132}, "end": {"metals_about_the_emptied_site": "In4"}, "end_over_the_start_eV": {"r²SCAN": 0.7, "HSE06": 0.81, "DD-PBE0": 0.81, "HISS": 1.03, "HSE06, relaxed": 0.8}, "barrier_eV": {"r²SCAN": 0.98, "HSE06": 1.1, "DD-PBE0": 1.09, "HISS": 1.29, "HSE06, relaxed": 1.09}, "barrier's_range_across_methods": {"eV": 0.31, "percent_of_their_mean": 28}, "zero-point_change_eV": -0.06, "rates": {"100 °C": {"prefactor_THz": 81.0, "log10_of_the_rate_per_second": {"r²SCAN": 0.7, "HSE06": -1.0, "DD-PBE0": -0.9, "HISS": -3.5, "HSE06, relaxed": -0.8}, "range_in_decades": 4.2}, "250 °C": {"prefactor_THz": 68.0, "log10_of_the_rate_per_second": {"r²SCAN": 4.4, "HSE06": 3.2, "DD-PBE0": 3.3, "HISS": 1.4, "HSE06, relaxed": 3.3}, "range_in_decades": 3.0}, "400 °C": {"prefactor_THz": 63.0, "log10_of_the_rate_per_second": {"r²SCAN": 6.5, "HSE06": 5.5, "DD-PBE0": 5.6, "HISS": 4.2, "HSE06, relaxed": 5.6}, "range_in_decades": 2.3}}}]}, {"charge": "0", "start": {"vacant_O_site_in_the_perfect_film": {"its_metals_(and_how_many_O_each_has)": "In at 2.09 Å (5 O), In at 2.12 Å (5 O), In at 2.21 Å (6 O)", "Bader_charge_e": -1.28, "electron's_potential_energy_over_the_mean_at_O_eV": 0.26}, "trapped_electrons": {"of_the_highest_filled_level": "In with 4 O has 24% (and gains 0.63 e), In with 5 O has 4% (and gains 0.16 e)", "closest_of_those_metals": "In–In at 3.12 Å, against 3.11 in the perfect film"}}, "search": "13 relaxations at neighbouring places, 10 NEBs and 15 saddles", "ionising": "It can give electrons to the conduction band. In r²SCAN the lowest such way found has its top 0.00 eV over the start. That is only an upper bound, and has no rate, since the band lies well over its true edge at this k-point.", "hops": "None with a converged saddle and its electrons trapped all the way was found within about 3.5 eV, which doesn't show that there is none."}], "note_on_the_runs": "A run of rough relaxations has up to four, with the time of all and the steps of the longest.", "run_times": ["rough r²SCAN relaxations of a search, in our DFT code, 7 runs (179 atoms): 46 to 536 s each on 8 vCPUs (AMD EPYC).", "rough r²SCAN bands, with their saddles and descents, in our DFT code, 36 runs (179 atoms): 162 to 1,920 s each on 8 vCPUs (AMD EPYC).", "r²SCAN saddle search and single point, in our DFT code, 3 runs (179 atoms): 370 to 424 s each on 8 vCPUs (AMD EPYC).", "single points in HSE06, DD-PBE0, HISS, with the search for lower states, in our DFT code, 6 runs (179 atoms): 39 to 55 s each on one H200.", "HSE06 saddle search and single point, in our DFT code, 3 runs (179 atoms): 31 to 38 s each on one H200.", "r²SCAN relaxation and single point, in our DFT code, 4 runs (179 atoms): 319 to 713 s each on 8 vCPUs (AMD EPYC).", "HSE06 relaxation and single point, in our DFT code, 3 runs (179 atoms): 26 s each on one H200.", "the whole cell's rough r²SCAN force constants, by finite differences, in our DFT code, 4 runs (179 atoms): 218 to 223 s each on one H200.", "the whole cell's rough r²SCAN force constants, by finite differences, in our DFT code (179 atoms): 217 s on one H100.", "single points in r²SCAN, HSE06, DD-PBE0, HISS, with the search for lower states, in our DFT code, 2 runs (179 atoms): 39 to 43 s each on one H100."]}